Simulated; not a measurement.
{"series": "Adsorption of MoF6 on hydroxylated (0001) faces of semiconductors", "what_changes": "the compound", "about": "These values are gathered from the members' own records, and the series may have further members that aren't given here. A pair of members is compared in the methods that have both. The methods disagree on it if two put it in opposite orders, each by more than any stated margin, and it's otherwise too close to tell if one is within that margin. Signs are counted likewise. A percentage is null where the mean size is within the margin. Agreement between methods doesn't show that they're right.", "quantities": [{"quantity": "adsorption energy, in eV", "methods_and_checks": ["Plane-wave PAW DFT, with one adsorbate in a periodic slab's cell. A learned potential proposed the poses, r²SCAN+rVV10 relaxed the best, and the other functionals took its lowest structure, which they relaxed again on metals and left as it was elsewhere, so another form may be lower in them. Each value is for the lowest structure found in which the adsorbate stays whole, counted from the clean slab and the free adsorbate, and is negative for binding. A member that reacted in every start, or in effect in its lowest structure, is missing. Reactions weren't searched for and no barrier was calculated, so a member with no remark on a lower product may be only metastable too. Members can also differ in their cell, as each one's coverage shows, and unlike surfaces in their slab's thickness and in how fully they're ended."], "members": [{"member": "4H-SiC(0001), with one OH on each top Si atom", "note": "1.0 per nm²; hydrogen-bonded; its class is unchecked against measurements; its own record has a doubt", "r²SCAN+rVV10": -0.34, "rev-vdW-DF2": -0.25, "RPBE-D3": -0.3, "HSE06-D3": -0.28}, {"member": "GaN(0001), with OH on three in four of the top Ga atoms and H₂O on the rest", "note": "1.0 per nm²; Mo bonded to the surface's O at 1.80 Å, hydrogen-bonded, with 3 O–H bonds of the slab opened; counted from a metastable form of the clean slab; the search also met a lower product of a reaction, at -2.23 eV in r²SCAN+rVV10; its class is unchecked against measurements", "r²SCAN+rVV10": -1.72, "rev-vdW-DF2": -1.33, "RPBE-D3": -0.83, "HSE06-D3": -1.67, "ωB97M-V": -1.59}, {"member": "hydroxylated wurtzite ZnO(0001), with 5.6 bridging OH per nm²", "note": "0.9 per nm²; Mo bonded to the surface's O at 1.71 Å, hydrogen-bonded, with 1 Mo–F bond much stretched, with 5 Zn–O and 1 O–H bonds of the slab opened; its class is unchecked against measurements; its own record has a doubt", "r²SCAN+rVV10": -3.2, "rev-vdW-DF2": -2.65, "RPBE-D3": -2.69, "HSE06-D3": -3.25, "ωB97M-V": -3.33}], "agreement": {"margin": 0.05, "all methods": {"on_each_member's_sign": {"agree": 3, "disagree": 0}, "on_each_pair's_order": {"agree": 3, "disagree": 0}}, "rev-vdW-DF2 against r²SCAN+rVV10": {"on_each_member's_sign": {"agree": 3, "disagree": 0}, "on_each_pair's_order": {"agree": 3, "disagree": 0}, "mean_difference": 0.343, "mean_absolute_difference_as_percent_of_the_mean_size": 19.6, "mean_absolute_difference_in_changes_between_members_as_percent_of_their_mean_size": 16.1}, "RPBE-D3 against r²SCAN+rVV10": {"on_each_member's_sign": {"agree": 3, "disagree": 0}, "on_each_pair's_order": {"agree": 3, "disagree": 0}, "mean_difference": 0.48, "mean_absolute_difference_as_percent_of_the_mean_size": 27.4, "mean_absolute_difference_in_changes_between_members_as_percent_of_their_mean_size": 29.7}, "HSE06-D3 against r²SCAN+rVV10": {"on_each_member's_sign": {"agree": 3, "disagree": 0}, "on_each_pair's_order": {"agree": 3, "disagree": 0}, "mean_difference": 0.02, "mean_absolute_difference_as_percent_of_the_mean_size": 3.0, "mean_absolute_difference_in_changes_between_members_as_percent_of_their_mean_size": 3.8}, "ωB97M-V against r²SCAN+rVV10": {"on_each_member's_sign": {"agree": 2, "disagree": 0}, "on_each_pair's_order": {"agree": 1, "disagree": 0}, "mean_difference": 0.0, "mean_absolute_difference_as_percent_of_the_mean_size": 5.3, "mean_absolute_difference_in_changes_between_members_as_percent_of_their_mean_size": 17.6}}}]}